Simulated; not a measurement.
{"material": "amorphous Si₆₅Al₂₇Ti₈ oxide", "family": "silicate, aluminate and oxynitride glasses", "design": {"Al": 27, "Mg": 0, "Sr": 0, "La": 0, "Y": 0, "Sc": 0, "Ta": 0, "Ti": 8, "nitrogen": 0}, "nominal_atomic_percent": {"Si": 22.69, "Al": 9.42, "Ti": 2.79, "O": 65.1}, "method": "One small cell of this glass, which a learned potential quenched from the melt. r²SCAN in the DFT code relaxed the atoms without spin, in a cell whose volume the potential had set, and HSE06 was run on the result. A gap lies between a cell's highest filled and lowest empty levels at Γ, so tail and defect states count. The formation energy is from the elements' crystals and O₂ and N₂ molecules, with no correction. The quench is many orders of magnitude faster than any real melt's, and the glass has no hydrogen or pores, so a deposited film may be denser or lighter. This composition may crystallise or unmix when it is really melted.", "check_against_measurements": "None of these values has been checked against measurements.", "atoms_in_the_cell": {"Al": 8, "O": 52, "Si": 18, "Ti": 2}, "shows_crystalline_order": false, "formation_energy_ev_per_atom": -2.996, "r2scan_gap_ev": 3.493, "hse06_gap_ev": 4.855, "relaxation": {"converged": true, "steps": 8, "energy_change_ev": -0.12, "largest_force_left_ev_per_angstrom": 0.071}, "structure_from_the_learned_potential": {"cubic_cell_side_angstrom": 10.525, "positions_angstrom": {"Al": [[0.782, 9.7, 0.55], [4.059, 9.157, 3.429], [5.465, 5.347, 5.939], [6.134, 3.799, 8.274], [9.715, 7.296, 1.976], [7.982, 5.408, 2.91], [6.667, 8.117, 1.735], [8.914, 2.524, 9.888]], "O": [[8.062, 0.674, 7.098], [1.609, 5.298, 7.617], [4.588, 4.795, 7.436], [8.241, 1.238, 0.201], [0.16, 7.309, 8.33], [6.111, 7.302, 8.403], [9.846, 9.633, 6.12], [3.5, 7.279, 7.925], [10.508, 2.89, 2.526], [0.3, 7.773, 3.199], [2.295, 1.969, 8.849], [1.536, 9.487, 4.941], [1.492, 4.753, 1.303], [2.919, 7.848, 3.782], [3.144, 6.386, 10.403], [5.057, 9.23, 7.02], [5.448, 9.346, 4.446], [4.032, 5.055, 1.967], [9.57, 5.524, 6.817], [6.577, 4.539, 2.446], [6.126, 7.121, 0.412], [10.041, 1.919, 8.466], [10.117, 8.196, 0.347], [6.955, 4.57, 6.678], [9.015, 3.048, 6.174], [3.279, 4.04, 9.982], [3.725, 0.207, 2.74], [3.779, 1.662, 0.511], [7.462, 8.795, 6.154], [0.304, 0.307, 1.77], [4.922, 8.389, 2.063], [4.456, 9.02, 9.623], [1.004, 7.008, 5.675], [0.812, 10.386, 9.466], [6.443, 4.926, 9.539], [2.293, 8.865, 0.875], [7.613, 9.501, 1.416], [9.615, 5.418, 2.011], [1.141, 0.784, 6.855], [8.792, 9.087, 8.519], [8.383, 5.078, 4.53], [8.406, 6.716, 9.636], [4.902, 4.615, 4.505], [9.899, 3.691, 0.085], [0.085, 1.059, 4.383], [7.797, 2.884, 8.514], [4.56, 2.715, 2.803], [5.002, 2.521, 8.759], [5.641, 7.009, 5.656], [7.971, 7.152, 2.481], [6.066, 1.014, 1.655], [8.522, 1.108, 2.768]], "Si": [[5.074, 4.234, 2.966], [6.787, 6.47, 9.636], [5.899, 8.577, 5.755], [8.515, 9.631, 6.999], [10.148, 1.302, 2.832], [4.518, 1.345, 1.958], [0.449, 6.324, 7.043], [7.606, 0.57, 1.507], [3.667, 2.423, 9.624], [10.522, 4.127, 1.484], [0.521, 0.026, 5.549], [1.02, 1.062, 8.447], [1.423, 7.951, 4.372], [4.783, 8.241, 8.242], [2.979, 5.018, 0.779], [9.51, 7.853, 9.312], [8.498, 4.608, 6.029], [8.72, 2.087, 7.406]], "Ti": [[3.826, 8.11, 0.54], [3.204, 5.566, 8.393]]}}, "structure_relaxed_by_dft": {"cubic_cell_side_angstrom": 10.525, "positions_angstrom": {"Al": [[0.806, 9.711, 0.579], [4.048, 9.185, 3.432], [5.456, 5.363, 5.921], [6.127, 3.813, 8.258], [9.706, 7.303, 1.985], [7.986, 5.387, 2.89], [6.661, 8.115, 1.725], [8.911, 2.531, 9.908]], "O": [[8.14, 0.694, 7.059], [1.615, 5.346, 7.591], [4.581, 4.806, 7.421], [8.265, 1.232, 0.214], [0.133, 7.341, 8.309], [6.119, 7.342, 8.434], [9.857, 9.548, 6.119], [3.518, 7.259, 7.952], [10.463, 2.857, 2.521], [0.302, 7.796, 3.185], [2.325, 1.951, 8.821], [1.549, 9.52, 4.904], [1.519, 4.673, 1.305], [2.927, 7.848, 3.78], [3.122, 6.36, 10.408], [4.997, 9.247, 7.044], [5.425, 9.373, 4.471], [4.078, 5.041, 1.926], [9.568, 5.548, 6.805], [6.62, 4.494, 2.368], [6.091, 7.085, 0.439], [10.057, 1.935, 8.489], [10.134, 8.214, 0.342], [6.952, 4.582, 6.684], [9.031, 3.073, 6.173], [3.295, 4.032, 9.945], [3.69, 0.222, 2.733], [3.784, 1.665, 0.495], [7.417, 8.832, 6.194], [0.292, 0.271, 1.82], [4.925, 8.431, 2.054], [4.413, 8.996, 9.664], [0.99, 7.046, 5.661], [0.833, 10.41, 9.498], [6.452, 4.937, 9.521], [2.308, 8.852, 0.916], [7.654, 9.471, 1.391], [9.65, 5.412, 2.039], [1.099, 0.757, 6.859], [8.778, 9.107, 8.528], [8.353, 5.078, 4.523], [8.397, 6.746, 9.669], [4.986, 4.643, 4.452], [9.888, 3.717, 0.089], [0.007, 1.042, 4.42], [7.811, 2.881, 8.512], [4.588, 2.703, 2.786], [5.025, 2.509, 8.743], [5.618, 7.033, 5.696], [7.969, 7.134, 2.476], [6.048, 0.943, 1.63], [8.485, 1.076, 2.785]], "Si": [[5.123, 4.214, 2.924], [6.778, 6.482, 9.649], [5.858, 8.608, 5.786], [8.519, 9.635, 6.999], [10.102, 1.274, 2.859], [4.516, 1.332, 1.944], [0.439, 6.361, 7.023], [7.599, 0.547, 1.506], [3.687, 2.415, 9.601], [0.007, 4.106, 1.497], [0.494, 10.521, 5.549], [1.03, 1.062, 8.444], [1.43, 7.979, 4.349], [4.784, 8.256, 8.275], [3.002, 4.972, 0.763], [9.498, 7.876, 9.315], [8.49, 4.621, 6.019], [8.756, 2.112, 7.412]], "Ti": [[3.823, 8.07, 0.574], [3.205, 5.572, 8.396]]}}, "run_times": ["a learned potential's quench at 7 K/ps in LAMMPS, 4 melts to a run, 4 runs (401 atoms): 3,421 to 4,680 s each on 4 vCPUs (AMD EPYC).", "a learned potential's quench of 6 small cells in LAMMPS (80 atoms): 239 s on 4 vCPUs (AMD EPYC).", "r²SCAN relaxation, 6 runs (78 to 83 atoms): 37 to 66 s each on 16 vCPUs (AMD EPYC).", "r²SCAN single point, 6 runs (78 to 83 atoms): 8 to 14 s each on 16 vCPUs (AMD EPYC).", "HSE06 single point, 6 runs (78 to 83 atoms): 11 to 53 s each on 16 vCPUs (AMD EPYC, Intel Xeon)."]}